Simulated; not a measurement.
{"material": "P2₁/c Ba₃As₁₄(010) on P4₂/mnm SnO₂(110)", "family": "junctions of semiconductors and insulators", "design": {"substrate": "SnO2", "film": "Ba3As14", "fit": 1}, "method": "One abrupt interface between two stoichiometric slabs in vacuum, at 0 K, with the film strained to the substrate. Indices are on the axes of each space group's standard setting. Each crystal was relaxed beforehand in r²SCAN+rVV10 in VASP. The learned potential PET-MAD ranked its faces and endings, and with D3 chose the arrangement, and but for magnetic metals and some other magnets set the film's thinning and inner displacements and each slab's far face, which DFT holds as they are. r²SCAN+rVV10 in our DFT code (PAW, 480 eV, dipole correction) relaxed up to 6 Å on each side of the interface, and the same atoms of each slab alone, for up to three pairs of endings. The values are those of the pair with the highest work of separation less the cost of its two cuts, which is the potential's less what the bare slabs gain in DFT. Band edges are those of the unstrained bulk crystals in HSE06, plus any spin–orbit shift from r²SCAN in VASP, lined up by the atoms' potentials in each slab's middle, and followed to the interface along any field there.", "check_against_measurements": {"summary": "The valence offsets were compared with published measurements on 103 pairs, whatever face was measured, and the conduction offsets on 40, many of them derived from measured gaps. They were 0.91 and 0.93 eV off (root mean square). Half of the valence offsets were within 0.38 eV, but 19 missed by over 1 eV, and the worst by 3.9 eV. Sorted afterwards, those with a face that is said to be made neutral by a partly filled plane, or with a warning of a field, did no better than predicting no change, and those with a gap of over 6 eV were about 1.2 eV off. The work and the dipole are unchecked. About a fifth of the library was added after this comparison: most of its magnets, ordered alloys and semimetals, every crystal of over 24 atoms, and those with Pr, Nd or a noble gas.", "properties": {"valence offset": {"bar": "missed, with a mean error in a change of 0.92 eV, against a bar of 0.35 and 1.76 for predicting no change", "least_change_taken_as_resolved": "0.95 eV"}, "conduction offset": {"bar": "missed, with a mean error in a change of 0.70 eV, against a bar of 0.35 and 1.42 for predicting no change", "least_change_taken_as_resolved": "0.95 eV"}}}, "warnings": ["Only those faces of Ba₃As₁₄ that have small cells were tried, so it may have one of lower energy.", "Nothing tests how far the two crystals would react in time, or whether this interface could be grown. Other faces, endings or oxygen contents can give very different values."], "caution": "Some of these results are doubtful; see the notes after them.", "substrate": {"formula": "SnO2", "space_group": "P4_2/mnm", "lattice_lengths_A": [4.752, 4.752, 3.205], "face": "(110)", "cells_in_the_ending": 1, "outer_planes_before_relaxing": "O, Sn₂O₂ at 1.3 Å, O at 2.6 Å", "on_the_relaxed_bare_face": "each element's outermost atom lies at a depth of 0.0 Å for O and 1.2 Å for Sn", "hse06_gap_eV": 2.85, "r2scan_rvv10_gap_without_spin_orbit_coupling_eV": 1.75, "spin_orbit_coupling_included": true, "bare_ionisation_energy_eV": 9.12, "bare_electron_affinity_eV": 6.27}, "film": {"formula": "Ba3As14", "space_group": "P2_1/c", "lattice_lengths_A": [6.878, 13.681, 12.175], "face": "(010)", "cells_in_the_ending": 1, "outer_planes_before_relaxing": "As, As at 0.8 Å, As at 1.3 Å, BaAs at 1.8 Å (the cut goes through a plane of As₂, and leaves it partly filled, with As)", "on_the_relaxed_bare_face": "each element's outermost atom lies at a depth of 0.0 Å for As and 2.0 Å for Ba", "note": "The lattice lengths are the unstrained crystal's, and the bare levels the strained film's.", "hse06_gap_eV": 1.76, "r2scan_rvv10_gap_without_spin_orbit_coupling_eV": 1.4, "spin_orbit_coupling_included": true, "bare_ionisation_energy_eV": 5.45, "bare_electron_affinity_eV": 3.69}, "fit": "1 cell of Ba₃As₁₄(010) on 3 of SnO₂(110), with [100] along [1-10], in 64.6 Å² and 176 atoms; the film is strained by −2.3% and −4.5% in the plane and +3.5% along its normal", "values": {"valence_offset_eV": 2.33, "conduction_offset_eV": 1.23, "work_of_separation_J_per_m2": 1.17, "shortest_distance_across_A": 2.46, "interface_dipole_eV": -1.35, "alignment": "staggered (type II), with the lower conduction edge in SnO₂ and the higher valence edge in Ba₃As₁₄"}, "standard_errors": {}, "definitions": {"valence_offset_eV": "The film's valence edge less the substrate's.", "conduction_offset_eV": "The film's conduction edge less the substrate's.", "work_of_separation_J_per_m2": "The energy to part the interface into two relaxed slabs, with the film still strained.", "shortest_distance_across_A": "The shortest distance between an atom of the substrate and one of the film.", "interface_dipole_eV": "How far joining raises the film's levels against the substrate's, from where a common vacuum level puts them."}, "search": ["the learned potential PET-MAD, with D3's dispersion, relaxed 32 placings, and has a work of separation of 1.12 J/m² for this one", "SnO₂ ends, before relaxing and in one cell of its face, in O, Sn₂O₂ at 1.3 Å, O at 2.6 Å", "Ba₃As₁₄ ends, before relaxing and in one cell of its face, in As, As at 0.8 Å, As at 1.3 Å, BaAs at 1.8 Å (the cut goes through a plane of As₂, and leaves it partly filled, with As)"], "other_endings": [], "bonding": "shortest distance across 2.46 Å (Ba–O, the film's atom first); contacts within 1.17 times their covalent radii and 0.7 Å of both atoms' shortest: Ba–O 3.1 per nm² at 2.46–2.64 Å, As–Sn 3.1 per nm² at 2.68–2.80 Å", "structure": {"cell_A": [[0.0, 6.72, 0.0], [-9.614, 0.0, 0.0], [0.0, 0.0, 64.0]], "symbols": "O Sn Sn O O O O Sn Sn O O O O Sn Sn O O O O Sn Sn O O O O Sn Sn O O O O Sn Sn O O O O Sn Sn O O O O Sn Sn O O O O Sn Sn O O O O Sn Sn O O O O Sn Sn O O O O Sn Sn O O O O Sn Sn O O O O Sn Sn O O O O Sn Sn O O O O Sn Sn O O O O Sn Sn O O O O Sn Sn O O O As As As Ba As As As As Ba As As As As Ba As As As As As As Ba As As As As Ba As As As As Ba As As As As As As Ba As As As As Ba As As As As Ba As As As As As As Ba As As As As Ba As As As As Ba As As As", "substrate_atoms": 108, "positions_from_the_learned_potential_A": [[-6.41, 0.0, 7.37], [-6.41, 3.36, 8.8], [-4.81, 6.72, 8.53], [-4.81, 2.11, 8.54], [-4.81, 4.6, 8.54], [-6.41, 6.72, 9.98], [-6.41, 3.36, 10.8], [-6.41, 6.72, 12.03], [-4.81, 3.36, 12.12], [-4.81, 5.4, 12.07], [-4.81, 1.31, 12.07], [-6.41, 3.36, 13.37], [-6.41, 0.0, 14.12], [-6.41, 3.36, 15.43], [-4.81, 0.0, 15.43], [-4.81, 2.05, 15.43], [-4.81, 4.67, 15.43], [-6.41, 0.0, 16.73], [-6.41, 3.36, 17.48], [-6.41, 0.0, 18.79], [-4.81, 3.36, 18.79], [-4.81, 5.41, 18.79], [-4.81, 1.31, 18.79], [-6.41, 3.36, 20.09], [-6.41, 0.0, 20.84], [-6.42, 3.36, 22.14], [-4.82, 6.72, 22.09], [-4.81, 2.06, 22.18], [-4.81, 4.66, 22.18], [-6.39, 0.01, 23.48], [-6.44, 3.35, 24.2], [-6.42, 6.67, 25.53], [-4.78, 3.37, 25.41], [-4.74, 5.43, 25.5], [-4.75, 1.27, 25.69], [-6.29, 3.37, 26.8], [-3.21, 0.0, 7.37], [-3.21, 3.36, 8.8], [-1.6, 6.72, 8.53], [-1.6, 2.11, 8.54], [-1.6, 4.6, 8.54], [-3.2, 6.72, 9.98], [-3.21, 3.36, 10.8], [-3.2, 6.72, 12.03], [-1.6, 3.36, 12.12], [-1.6, 5.4, 12.07], [-1.6, 1.31, 12.07], [-3.2, 3.36, 13.37], [-3.2, 0.0, 14.12], [-3.2, 3.36, 15.43], [-1.6, 0.0, 15.43], [-1.6, 2.05, 15.43], [-1.6, 4.67, 15.43], [-3.2, 0.0, 16.73], [-3.2, 3.36, 17.48], [-3.2, 0.0, 18.79], [-1.6, 3.36, 18.79], [-1.6, 5.41, 18.79], [-1.6, 1.31, 18.79], [-3.2, 3.36, 20.09], [-3.2, 0.0, 20.84], [-3.2, 3.36, 22.13], [-1.58, 0.0, 22.09], [-1.6, 2.05, 22.14], [-1.6, 4.67, 22.15], [-3.2, 0.02, 23.36], [-3.15, 3.35, 24.19], [-3.2, 0.0, 25.31], [-1.58, 3.37, 25.61], [-1.66, 5.45, 25.64], [-1.67, 1.29, 25.58], [-3.25, 3.36, 26.82], [-0.0, 0.0, 7.37], [-0.0, 3.36, 8.8], [-8.01, 6.72, 8.53], [-8.01, 2.11, 8.54], [-8.01, 4.6, 8.54], [-9.61, 6.72, 9.98], [-0.0, 3.36, 10.8], [-0.0, 6.72, 12.03], [-8.01, 3.36, 12.12], [-8.01, 5.4, 12.07], [-8.01, 1.31, 12.07], [0.0, 3.36, 13.37], [0.0, 0.0, 14.12], [0.0, 3.36, 15.43], [-8.01, 0.0, 15.43], [-8.01, 2.05, 15.43], [-8.01, 4.67, 15.43], [0.0, 0.0, 16.73], [0.0, 3.36, 17.48], [0.0, 0.0, 18.79], [-8.01, 3.36, 18.79], [-8.01, 5.41, 18.79], [-8.01, 1.31, 18.79], [0.0, 3.36, 20.09], [0.0, 0.0, 20.84], [-0.0, 3.36, 22.17], [-8.02, 0.0, 22.17], [-8.02, 2.05, 22.15], [-8.01, 4.67, 22.16], [-0.02, 0.0, 23.49], [-0.01, 3.35, 24.23], [-0.01, 0.01, 25.55], [-8.02, 3.35, 25.61], [-8.05, 5.41, 25.55], [-8.0, 1.28, 25.57], [-0.0, 3.34, 26.86], [-2.32, 3.33, 56.63], [-3.78, 5.02, 55.65], [-5.79, 3.72, 55.19], [-9.48, 3.95, 54.59], [-2.52, 1.64, 55.01], [-4.77, 1.91, 54.03], [-2.65, 5.15, 53.45], [-8.83, 1.45, 52.54], [-5.68, 5.59, 52.46], [-2.84, 2.85, 52.77], [-8.89, 5.93, 51.74], [-6.95, 2.64, 51.43], [-9.29, 2.88, 50.54], [-2.19, 0.12, 50.39], [-5.9, 1.06, 50.01], [-7.83, 6.35, 49.56], [-4.49, 4.67, 49.43], [-9.3, 1.32, 48.7], [-3.02, 2.99, 48.56], [-1.09, 4.42, 48.13], [-6.99, 3.47, 47.74], [-4.45, 6.23, 47.58], [-2.13, 5.99, 46.67], [-4.11, 2.61, 46.38], [-7.5, 6.3, 45.52], [-0.95, 2.23, 45.52], [-4.0, 4.86, 45.53], [-7.41, 1.83, 44.66], [-9.37, 5.17, 44.37], [-7.05, 4.93, 43.46], [-4.52, 0.97, 43.3], [-0.81, 0.02, 42.93], [-8.5, 1.46, 42.48], [-2.22, 3.15, 42.36], [-7.02, 6.49, 41.61], [-3.7, 4.82, 41.47], [-5.62, 3.38, 41.03], [-9.33, 4.33, 40.66], [-2.25, 1.58, 40.52], [-4.56, 1.81, 39.6], [-2.61, 5.19, 39.3], [-8.81, 1.5, 38.44], [-5.76, 5.59, 38.45], [-2.69, 2.94, 38.45], [-8.91, 5.97, 37.58], [-6.94, 2.63, 37.29], [-9.26, 2.88, 36.39], [-2.19, 0.12, 36.23], [-5.9, 1.06, 35.84], [-7.83, 6.35, 35.4], [-4.49, 4.67, 35.27], [-9.3, 1.32, 34.54], [-3.02, 2.99, 34.4], [-1.09, 4.42, 33.96], [-7.01, 3.45, 33.64], [-4.49, 6.24, 33.43], [-2.14, 6.01, 32.53], [-4.08, 2.61, 32.24], [-8.08, 5.8, 31.41], [-0.97, 2.3, 31.32], [-4.03, 4.87, 31.42], [-7.53, 1.38, 31.08], [-9.54, 5.05, 29.5], [-7.13, 4.75, 29.4], [-4.68, 2.7, 28.68], [-0.43, 0.4, 28.34], [-7.95, 1.55, 28.73], [-6.24, 6.62, 28.22]], "relaxed_positions_A": [[-6.41, 0.0, 7.37], [-6.41, 3.36, 8.8], [-4.81, 6.72, 8.53], [-4.81, 2.11, 8.54], [-4.81, 4.6, 8.54], [-6.41, 6.72, 9.98], [-6.41, 3.36, 10.8], [-6.41, 6.72, 12.03], [-4.81, 3.36, 12.12], [-4.81, 5.4, 12.07], [-4.81, 1.31, 12.07], [-6.41, 3.36, 13.37], [-6.41, 0.0, 14.12], [-6.41, 3.36, 15.43], [-4.81, 0.0, 15.43], [-4.81, 2.05, 15.43], [-4.81, 4.67, 15.43], [-6.41, 0.0, 16.73], [-6.41, 3.36, 17.48], [-6.41, 0.0, 18.79], [-4.81, 3.36, 18.79], [-4.81, 5.41, 18.79], [-4.81, 1.31, 18.79], [-6.41, 3.36, 20.09], [-6.41, 0.0, 20.84], [-6.42, 3.36, 22.15], [-4.83, 6.72, 22.1], [-4.81, 2.05, 22.15], [-4.81, 4.66, 22.15], [-6.39, 0.0, 23.48], [-6.42, 3.35, 24.19], [-6.42, 6.67, 25.55], [-4.78, 3.36, 25.43], [-4.74, 5.43, 25.49], [-4.75, 1.27, 25.66], [-6.3, 3.36, 26.79], [-3.21, 0.0, 7.37], [-3.21, 3.36, 8.8], [-1.6, 6.72, 8.53], [-1.6, 2.11, 8.54], [-1.6, 4.6, 8.54], [-3.2, 6.72, 9.98], [-3.21, 3.36, 10.8], [-3.2, 6.72, 12.03], [-1.6, 3.36, 12.12], [-1.6, 5.4, 12.07], [-1.6, 1.31, 12.07], [-3.2, 3.36, 13.37], [-3.2, 0.0, 14.12], [-3.2, 3.36, 15.43], [-1.6, 0.0, 15.43], [-1.6, 2.05, 15.43], [-1.6, 4.67, 15.43], [-3.2, 0.0, 16.73], [-3.2, 3.36, 17.48], [-3.2, 0.0, 18.79], [-1.6, 3.36, 18.79], [-1.6, 5.41, 18.79], [-1.6, 1.31, 18.79], [-3.2, 3.36, 20.09], [-3.2, 0.0, 20.84], [-3.2, 3.36, 22.14], [-1.58, 0.0, 22.11], [-1.6, 2.05, 22.12], [-1.6, 4.67, 22.13], [-3.2, 0.01, 23.36], [-3.16, 3.35, 24.18], [-3.2, 0.0, 25.32], [-1.59, 3.36, 25.62], [-1.66, 5.45, 25.62], [-1.66, 1.29, 25.54], [-3.24, 3.35, 26.83], [-0.0, 0.0, 7.37], [-0.0, 3.36, 8.8], [-8.01, 6.72, 8.53], [-8.01, 2.11, 8.54], [-8.01, 4.6, 8.54], [-9.61, 6.72, 9.98], [-0.0, 3.36, 10.8], [-0.0, 6.72, 12.03], [-8.01, 3.36, 12.12], [-8.01, 5.4, 12.07], [-8.01, 1.31, 12.07], [0.0, 3.36, 13.37], [0.0, 0.0, 14.12], [0.0, 3.36, 15.43], [-8.01, 0.0, 15.43], [-8.01, 2.05, 15.43], [-8.01, 4.67, 15.43], [0.0, 0.0, 16.73], [0.0, 3.36, 17.48], [0.0, 0.0, 18.79], [-8.01, 3.36, 18.79], [-8.01, 5.41, 18.79], [-8.01, 1.31, 18.79], [0.0, 3.36, 20.09], [0.0, 0.0, 20.84], [-0.0, 3.36, 22.18], [-8.02, 0.0, 22.19], [-8.01, 2.05, 22.14], [-8.01, 4.67, 22.14], [-0.03, -0.0, 23.49], [-0.01, 3.36, 24.22], [-0.01, 0.01, 25.57], [-8.01, 3.35, 25.61], [-8.05, 5.4, 25.52], [-8.0, 1.29, 25.51], [-0.0, 3.33, 26.85], [-2.33, 3.36, 56.67], [-3.78, 5.04, 55.69], [-5.79, 3.74, 55.23], [-9.48, 3.98, 54.62], [-2.52, 1.67, 55.05], [-4.77, 1.93, 54.07], [-2.66, 5.18, 53.48], [-8.83, 1.48, 52.58], [-5.68, 5.62, 52.49], [-2.84, 2.88, 52.8], [-8.89, 5.96, 51.78], [-6.95, 2.67, 51.46], [-9.3, 2.91, 50.57], [-2.19, 0.14, 50.43], [-5.9, 1.08, 50.04], [-7.84, 6.37, 49.6], [-4.49, 4.7, 49.47], [-9.31, 1.34, 48.73], [-3.02, 3.01, 48.6], [-1.09, 4.45, 48.16], [-7.0, 3.5, 47.77], [-4.46, 6.26, 47.62], [-2.13, 6.01, 46.71], [-4.11, 2.63, 46.41], [-7.51, 6.33, 45.55], [-0.95, 2.25, 45.55], [-4.0, 4.88, 45.56], [-7.41, 1.86, 44.7], [-9.37, 5.2, 44.4], [-7.06, 4.96, 43.49], [-4.53, 0.99, 43.34], [-0.82, 0.05, 42.96], [-8.5, 1.48, 42.52], [-2.23, 3.17, 42.4], [-7.02, 6.52, 41.64], [-3.7, 4.84, 41.51], [-5.62, 3.41, 41.07], [-9.34, 4.35, 40.69], [-2.25, 1.6, 40.55], [-4.57, 1.83, 39.63], [-2.61, 5.22, 39.33], [-8.81, 1.52, 38.47], [-5.77, 5.61, 38.48], [-2.69, 2.97, 38.49], [-8.92, 6.0, 37.62], [-6.94, 2.65, 37.32], [-9.26, 2.9, 36.42], [-2.19, 0.14, 36.27], [-5.9, 1.08, 35.88], [-7.84, 6.37, 35.43], [-4.49, 4.7, 35.31], [-9.31, 1.34, 34.57], [-3.02, 3.01, 34.43], [-1.09, 4.45, 34.0], [-7.02, 3.49, 33.67], [-4.5, 6.26, 33.45], [-2.15, 5.99, 32.52], [-4.1, 2.6, 32.27], [-8.11, 5.8, 31.38], [-0.97, 2.33, 31.43], [-4.05, 4.86, 31.44], [-7.5, 1.38, 31.09], [-9.54, 5.04, 29.46], [-7.13, 4.75, 29.38], [-4.64, 2.7, 28.74], [-0.4, 0.39, 28.32], [-7.94, 1.58, 28.75], [-6.25, 6.64, 28.23]], "largest_force_eV_per_A": 0.076}, "notes_on_the_results": {"warnings": ["Ba₃As₁₄'s bare levels, and so the dipole, are those of its partly filled plane, and may be far from a real surface's. So may the line-up, where the crystals hardly bond.", "The joined cell has rearranged, moving an atom of Ba in Ba₃As₁₄ by 1.8 Å, and another search could end elsewhere."]}, "run_times": ["structure search with the learned potential PET-MAD and D3 (176 atoms): 284 s on 16 vCPUs (AMD EPYC).", "r²SCAN+rVV10 potentials and edges of a bulk crystal in our DFT code, 2 runs (6 to 34 atoms): 6 to 16 s each on 16 vCPUs (AMD EPYC, Intel Xeon).", "HSE06 band edges of a bulk crystal in our DFT code (6 atoms): 5 s on 16 vCPUs (AMD EPYC).", "HSE06 band edges of a bulk crystal in our DFT code (34 atoms): 66 s on 60 vCPUs (Intel Xeon).", "r²SCAN+rVV10 relaxation of a slab in our DFT code, 3 runs (68 to 176 atoms): 75 to 1,106 s each on 16 vCPUs (AMD EPYC, Intel Xeon).", "r²SCAN+rVV10 single point of a slab in our DFT code, 3 runs (68 to 176 atoms): 35 to 263 s each on 16 vCPUs (AMD EPYC, Intel Xeon)."]}